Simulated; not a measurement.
{"formula": "HfPd3Au2", "space_group": "Cmmm", "property": "orbital make-up of the electronic states", "method": {"name": "r²SCAN, with Löwdin's projections of the states", "program": "our DFT code", "known_error": "In our tests on 61 crystals, our DFT code and VASP agreed within 0.05 eV on a centre and 1 point on a share nine times in ten, but another choice of orbitals often changes a share by 10 to 60% of itself, and typically moves a centre by 0.1 eV, or by 0.3 for an early metal's d and 0.7 for a metal's p."}, "notes": ["Our DFT code projects the states on free atoms' orbitals, made orthogonal by Löwdin's method, and our own script averages over energy, so counts and shares are approximate.", "A shell's centre is the mean energy of the middle 80% of its filled states, over all its element's atoms, and its marks are the means around their 10% and 90% points. Its count includes its share of the bonds, so a formally empty shell has one too.", "Energies are from the Fermi level, and states are counted down to −12 eV, or −17 for Hf 5d. A shell may have gaps between its marks, so its centre is a mean and needn't be a level. Weight in a distant band can pull a mark far out, and the centre too.", "Densities of states are of both spins, and are converged to about 5%, except beside narrow peaks and in dips. Those at the Fermi level are averaged over about 0.1 eV, so beside a steep edge they take in its tail.", "The rest of the states lies in shells that aren't named, such as most elements' outer s, or in no orbital, as between the atoms. Most metals' empty p shells aren't projected on, so their neighbours' counts and shares take in part of that weight.", "These states are calculated without spin–orbit coupling, which would split Au 5d and Hf 5d."], "structure": {"cell": {"a": 4.065, "b": 12.343, "c": 3.922}, "sites": [["Hf", "2a", 0, 0, 0], ["Pd", "2c", 0.5, 0, 0.5], ["Pd", "4j", 0, 0.1627, 0.5], ["Au", "4i", 0, 0.3368, 0]], "relaxed_in": "r²SCAN", "starting_structure": "a guess, made by putting other elements into another crystal's structure, and relaxing or resizing it with learned potentials"}, "values": {"filled_shells": {"Hf 5d": {"electrons_per_atom": 2.8, "centre_eV": -3.6, "lower_mark_eV": -6.1, "upper_mark_eV": -0.6}, "Pd 4d": {"electrons_per_atom": 9.3, "centre_eV": -3.1, "lower_mark_eV": -5.5, "upper_mark_eV": -1.5}, "Au 5d": {"electrons_per_atom": 9.6, "centre_eV": -4.78, "lower_mark_eV": -6.1, "upper_mark_eV": -2.3}}, "states_at_the_fermi_level_per_eV_per_atom": 0.3, "mean_states_per_eV_per_atom_in_ranges_from_the_fermi_level": {"−1.5 to 0 eV": 0.56, "−0.3 to 0 eV": 0.34, "0 to 0.3 eV": 0.26, "0 to 1.5 eV": 0.44}, "shares_at_the_fermi_level_percent": {"Hf 5d": 33, "Pd 4d": 21, "Au 5d": 9, "the rest": 37}, "states_at_the_fermi_level_per_eV_per_atom_of_its_element": {"Hf 5d": 0.6, "Pd 4d": 0.13, "Au 5d": 0.084}}, "ground_state": {"method": "r²SCAN", "program": "our DFT code", "energy_above_hull_meV_per_atom": 0, "magnetic_order": "none"}, "notes_on_the_results": {"notes": ["Within 1.5 eV of the Fermi level the density of states, per eV and atom and averaged over about 0.1 eV, is highest (1.24) at the lower end of that range. Within 1.5 eV of the Fermi level it is lowest (0.20) at +0.50 eV."]}, "run_times": {"this_property": ["Our DFT code, r²SCAN single point with density of states (6 atoms, 9×9×9 k-mesh, 17×17×17 k-mesh for the density of states): 23 s on 16 vCPUs (AMD EPYC)."]}}